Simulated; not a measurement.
{"series": "The ideal strength of Co2Si-type crystals in tension along [0 1 0]", "what_changes": "the crystal", "about": "These values are gathered from the members' own records, and the series may have further members that aren't given here. A pair of members is compared in the methods that have both. The methods disagree on it if two put it in opposite orders, each by more than any stated margin, and it's otherwise too close to tell if one is within that margin. Signs are counted likewise. A percentage is null where the mean size is within the margin. Agreement between methods doesn't show that they're right.", "quantities": [{"quantity": "the peak stress, in GPa", "methods_and_checks": ["The ideal strength is the first peak of the true stress against the engineering strain, along a path that keeps the cell's periodicity and the symmetry that the load leaves. It is an upper bound for a crystal with no defects, and real ones usually fail far below it. Each functional followed its own path in VASP 6.6.1 (a patched build). On the cases calculated so far, the main method missed its check against published measurements, most of them taken from abstracts or at second hand: the limit in tension should be at least the strength of the best whiskers, nanowires and sheets, and was 2.4 times that at the median of 31 axes. But it was over 10% below in 5, mostly fcc metals along [1 1 0], whose measurements are themselves doubtful. Over all, the order was right in 84% of the pairs whose measurements differ by over 30%."], "members": [{"member": "Co2Si-type Ni2Si", "note": "In r²SCAN the path becomes unstable at about 8.2% strain and 19.4 GPa, which is 96% of its highest stress, by a long elastic wave that runs along about (1, 0, 0) in x, y and z and moves the atoms along (0, 0, 1). Beyond that the crystal would leave this path. It may fail there, or turn into a less symmetric form that carries more, which wasn't followed.", "r2SCAN": 20.2, "PBEsol": 19.2, "RPBE": 18.0}, {"member": "Co2Si-type Rh2Si", "note": "In r²SCAN the path becomes unstable at about 10.3% strain and 16.7 GPa, which is 79% of its highest stress, by a soft phonon at q = (0.5, 0.5, 0). Beyond that the crystal would leave this path. It may fail there, or turn into a less symmetric form that carries more, which wasn't followed.", "r2SCAN": 21.2, "PBEsol": 21.6, "RPBE": 18.5}], "agreement": {"margin": 0.2, "all methods": {"on_each_member's_sign": {"agree": 2, "disagree": 0}, "on_each_pair's_order": {"agree": 1, "disagree": 0}}, "PBEsol against r2SCAN": {"on_each_member's_sign": {"agree": 2, "disagree": 0}, "on_each_pair's_order": {"agree": 1, "disagree": 0}, "mean_difference": -0.3, "mean_absolute_difference_as_percent_of_the_mean_size": 3.4, "mean_absolute_difference_in_changes_between_members_as_percent_of_their_mean_size": 140.0}, "RPBE against r2SCAN": {"on_each_member's_sign": {"agree": 2, "disagree": 0}, "on_each_pair's_order": {"agree": 1, "disagree": 0}, "mean_difference": -2.45, "mean_absolute_difference_as_percent_of_the_mean_size": 11.8, "mean_absolute_difference_in_changes_between_members_as_percent_of_their_mean_size": 50.0}}}, {"quantity": "the strain at the peak, in per cent", "methods_and_checks": ["The ideal strength is the first peak of the true stress against the engineering strain, along a path that keeps the cell's periodicity and the symmetry that the load leaves. It is an upper bound for a crystal with no defects, and real ones usually fail far below it. Each functional followed its own path in VASP 6.6.1 (a patched build). On the cases calculated so far, the main method missed its check against published measurements, most of them taken from abstracts or at second hand: the limit in tension should be at least the strength of the best whiskers, nanowires and sheets, and was 2.4 times that at the median of 31 axes. But it was over 10% below in 5, mostly fcc metals along [1 1 0], whose measurements are themselves doubtful. Over all, the order was right in 84% of the pairs whose measurements differ by over 30%."], "members": [{"member": "Co2Si-type Ni2Si", "note": "In r²SCAN the path becomes unstable at about 8.2% strain and 19.4 GPa, which is 96% of its highest stress, by a long elastic wave that runs along about (1, 0, 0) in x, y and z and moves the atoms along (0, 0, 1). Beyond that the crystal would leave this path. It may fail there, or turn into a less symmetric form that carries more, which wasn't followed.", "r2SCAN": 9.1, "PBEsol": 8.8, "RPBE": 10.0}, {"member": "Co2Si-type Rh2Si", "note": "In r²SCAN the path becomes unstable at about 10.3% strain and 16.7 GPa, which is 79% of its highest stress, by a soft phonon at q = (0.5, 0.5, 0). Beyond that the crystal would leave this path. It may fail there, or turn into a less symmetric form that carries more, which wasn't followed.", "r2SCAN": 17.5, "PBEsol": 15.7, "RPBE": 17.5}], "agreement": {"margin": 2.0, "all methods": {"on_each_member's_sign": {"agree": 2, "disagree": 0}, "on_each_pair's_order": {"agree": 1, "disagree": 0}}, "PBEsol against r2SCAN": {"on_each_member's_sign": {"agree": 2, "disagree": 0}, "on_each_pair's_order": {"agree": 1, "disagree": 0}, "mean_difference": -1.05, "mean_absolute_difference_as_percent_of_the_mean_size": 7.9, "mean_absolute_difference_in_changes_between_members_as_percent_of_their_mean_size": 17.9}, "RPBE against r2SCAN": {"on_each_member's_sign": {"agree": 2, "disagree": 0}, "on_each_pair's_order": {"agree": 1, "disagree": 0}, "mean_difference": 0.45, "mean_absolute_difference_as_percent_of_the_mean_size": 3.4, "mean_absolute_difference_in_changes_between_members_as_percent_of_their_mean_size": 10.7}}}]}